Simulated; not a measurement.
{"series": "Competing phases: rock-salt MO with 8 Ba for M in 16 formula units, with its cations in a quasi-random order, stress-free", "what_changes": "M", "about": "These values are gathered from the members' own records, and the series may have further members that aren't given here. A pair of members is compared in the methods that have both. The methods disagree on it if two put it in opposite orders, each by more than any stated margin, and it's otherwise too close to tell if one is within that margin. Signs are counted likewise. A percentage is null where the mean size is within the margin. Agreement between methods doesn't show that they're right.", "quantities": [{"quantity": "its energy over the compounds into which it could split, in meV per formula unit", "methods_and_checks": ["DFT in VASP at 0 K, in small ordered cells, from structures that the learned potential PET-MAD proposed. Each functional has its own relaxations, but for HSE06, which is on the r²SCAN+rVV10 structures. For such cells it has no check against measurements. A doped cell is one arrangement in one shape of cell, either of which can decide the sign of a change."], "members": [{"member": "Ca", "note": "As the cell repeats, its added Ba atoms form an endless network of sites under 4 Å apart.", "r²SCAN+rVV10": 234.0, "PBEsol": 205.8, "LDA": 219.6, "HSE06": 225.8}, {"member": "Sr", "note": "As the cell repeats, its added Ba atoms form an endless network of sites under 4 Å apart.", "r²SCAN+rVV10": 60.5, "PBEsol": 52.8, "LDA": 57.5, "HSE06": 57.2}], "agreement": {"margin": 1.5, "all methods": {"on_each_member's_sign": {"agree": 2, "disagree": 0}, "on_each_pair's_order": {"agree": 1, "disagree": 0}}, "PBEsol against r²SCAN+rVV10": {"on_each_member's_sign": {"agree": 2, "disagree": 0}, "on_each_pair's_order": {"agree": 1, "disagree": 0}, "mean_difference": -17.9, "mean_absolute_difference_as_percent_of_the_mean_size": 12.2, "mean_absolute_difference_in_changes_between_members_as_percent_of_their_mean_size": 11.8}, "LDA against r²SCAN+rVV10": {"on_each_member's_sign": {"agree": 2, "disagree": 0}, "on_each_pair's_order": {"agree": 1, "disagree": 0}, "mean_difference": -8.7, "mean_absolute_difference_as_percent_of_the_mean_size": 5.9, "mean_absolute_difference_in_changes_between_members_as_percent_of_their_mean_size": 6.6}, "HSE06 against r²SCAN+rVV10": {"on_each_member's_sign": {"agree": 2, "disagree": 0}, "on_each_pair's_order": {"agree": 1, "disagree": 0}, "mean_difference": -5.75, "mean_absolute_difference_as_percent_of_the_mean_size": 3.9, "mean_absolute_difference_in_changes_between_members_as_percent_of_their_mean_size": 2.8}}}]}